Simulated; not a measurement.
{"material": "P6₃/mmc Hf(0001) on P6₃/mmc Na₃As(0001)", "family": "metals on semiconductors and insulators", "design": {"substrate": "Na3As", "film": "Hf", "fit": 1}, "method": "One abrupt interface between two stoichiometric slabs in vacuum, at 0 K, with the film strained to the substrate. Indices are on the axes of each space group's standard setting. Each crystal was relaxed beforehand in r²SCAN+rVV10 in VASP. The learned potential PET-MAD ranked its faces and endings, and with D3 chose the arrangement, and but for magnetic metals and some other magnets set the film's thinning and inner displacements and each slab's far face, which DFT holds as they are. r²SCAN+rVV10 in our DFT code (PAW, 480 eV, dipole correction) relaxed up to 6 Å on each side of the interface, and the same atoms of each slab alone, for up to three pairs of endings. The values are those of the pair with the highest work of separation less the cost of its two cuts, which is the potential's less what the bare slabs gain in DFT. Band edges are those of the unstrained bulk crystals in HSE06, plus any spin–orbit shift from r²SCAN in VASP, lined up by the atoms' potentials in each slab's middle, and followed to the interface along any field there.", "check_against_measurements": {"summary": "The barriers were compared with published measurements on 249 pairs, whatever face was measured and with a pair's two barriers related by its measured gap, and were 0.45 eV off for electrons and 0.53 for holes (root mean square), with the largest misses on wide gaps. Their differences between two substrates under one metal beat predicting none, though for electrons only narrowly without the gaps of over 5 eV, but those between two metals on one substrate didn't: they were 0.44 eV off against 0.38, though 70% of those measured at 0.2 eV or more had the right sign. The works were compared with those of 62 pairs, mostly from liquid drops on ceramics or glass and then raised by 28% (the median by which the solid metals' calculated surface energies exceed their liquids' measured surface tensions), and were 0.76 J/m² too high on average, most of all on nitrides, SiC and diamond, and their differences were worse than predicting none (1.04 against 0.54 J/m²). The dipole is unchecked. Where two metals' barriers were calculated to differ by 0.65 eV or more, the measured difference was typically a third of that, so a ranking of metals is the calculation's, and may not hold in real contacts. The 25 electron barriers that were calculated at 0.6 eV or less, with 1.5 eV or more for holes, were 0.5 eV too low on average. About a fifth of the library was added after this comparison: most of its magnets, ordered alloys and semimetals, every crystal of over 24 atoms, and those with Pr, Nd or a noble gas. Eleven electron barriers with those metals, seven of them Cr's, were then 0.77 eV off, or 0.43 without Cr on BN, which was 2.2 eV too low. Three more were stopped unfinished.", "properties": {"electron barrier": {"bar": "missed, with an error in a change of substrate of 0.63 eV, against a bar of 0.40 and 1.31 for predicting no change", "least_change_taken_as_resolved": "0.65 eV"}, "hole barrier": {"bar": "missed, with an error in a change of substrate of 0.80 eV, against a bar of 0.40 and 1.71 for predicting no change", "least_change_taken_as_resolved": "0.8 eV"}}, "failed": {"a barrier's change between two metals on one substrate": "an error of 0.44 eV, against a bar of 0.40 and 0.38 for predicting no change", "work of separation": "an error in a change of 1.04 J/m², against a bar of 0.45 and 0.54 for predicting no change"}}, "known_limit": "Against measurements of liquid metals on crystals with a gap, this method's works of separation did worse than predicting no change. They are those of ideal, clean faces, and can be many times the measured ones, above all on diamond, SiC and nitrides.", "warnings": ["Nothing tests how far the two crystals would react in time, or whether this interface could be grown. Other faces, endings or oxygen contents can give very different values."], "caution": "Some of these results are doubtful; see the notes after them.", "substrate": {"formula": "Na3As", "space_group": "P6_3/mmc", "lattice_lengths_A": [5.011, 5.011, 8.929], "face": "(0001)", "cells_in_the_ending": 1, "outer_planes_before_relaxing": "Na, NaAs at 1.5 Å", "on_the_relaxed_bare_face": "each element's outermost atom lies at a depth of 0.0 Å for Na and 1.5 Å for As", "hse06_gap_eV": 0.72, "r2scan_rvv10_gap_without_spin_orbit_coupling_eV": 0.69, "spin_orbit_coupling_included": true, "bare_ionisation_energy_eV": 2.86, "bare_electron_affinity_eV": 2.15}, "film": {"formula": "Hf", "space_group": "P6_3/mmc", "lattice_lengths_A": [3.183, 3.183, 5.022], "face": "(0001)", "cells_in_the_ending": 1, "outer_planes_before_relaxing": "Hf, Hf at 2.5 Å", "note": "The lattice lengths are the unstrained crystal's, and the bare levels the strained film's.", "bare_work_function_eV": 4.49}, "fit": "7 cells of Hf(0001) on 3 of Na₃As(0001), with [1-540] along [1-100], in 65.2 Å² and 95 atoms; the film is strained by +3.1% and +3.1% in the plane and −1.1% along its normal", "values": {"electron_barrier_eV": -0.27, "hole_barrier_eV": 0.99, "work_of_separation_J_per_m2": 0.77, "shortest_distance_across_A": 2.75, "interface_dipole_eV": 2.62}, "standard_errors": {"electron_barrier_eV": 0.27, "hole_barrier_eV": 0.27, "interface_dipole_eV": 0.27}, "definitions": {"electron_barrier_eV": "The substrate's conduction edge less the Fermi level.", "hole_barrier_eV": "The Fermi level less the substrate's valence edge.", "work_of_separation_J_per_m2": "The energy to part the interface into two relaxed slabs, with the film still strained.", "shortest_distance_across_A": "The shortest distance between an atom of the substrate and one of the film.", "interface_dipole_eV": "How far joining raises the film's levels against the substrate's, from where a common vacuum level puts them.", "standard_errors": "Rough allowances for tied endings, a field in a slab, charge in r²SCAN's bands or a semimetal's gap on the k-mesh. They aren't statistical, and leave out the method's own error."}, "search": ["the learned potential PET-MAD, with D3's dispersion, relaxed 32 placings, and has a work of separation of 0.95 J/m² for this one", "Na₃As ends, before relaxing and in one cell of its face, in Na, NaAs at 1.5 Å", "Hf ends, before relaxing and in one cell of its face, in Hf, Hf at 2.5 Å"], "other_endings": [], "bonding": "shortest distance across 2.75 Å (Hf–As, the film's atom first); contacts within 1.17 times their covalent radii and 0.7 Å of both atoms' shortest: Hf–As 1.5 per nm² at 2.75 Å, Hf–Na 18.4 per nm² at 3.09–3.94 Å", "structure": {"cell_A": [[0.0, 8.679, 0.0], [-7.516, -4.339, 0.0], [0.0, 0.0, 46.08]], "symbols": "Na Na As Na Na Na As Na Na Na As Na Na Na As Na Na Na As Na Na Na As Na Na Na As Na Na Na As Na Na Na As Na Na Na As Na Na Na As Na Na Na As Na Na Na As Na Na Na As Na Na Na As Na Hf Hf Hf Hf Hf Hf Hf Hf Hf Hf Hf Hf Hf Hf Hf Hf Hf Hf Hf Hf Hf Hf Hf Hf Hf Hf Hf Hf Hf Hf Hf Hf Hf Hf Hf", "substrate_atoms": 60, "positions_from_the_learned_potential_A": [[-5.01, 2.89, 6.57], [-5.01, -0.0, 8.08], [-2.5, 1.44, 8.0], [-5.02, 2.89, 9.57], [-2.52, 1.44, 10.98], [-5.01, 0.0, 12.5], [-5.01, 2.89, 12.5], [-2.51, 1.45, 14.01], [-5.01, 2.89, 15.46], [-5.01, 0.0, 16.97], [-2.51, 1.45, 16.97], [-5.01, 2.89, 18.48], [-2.51, 1.45, 19.92], [-5.01, 0.0, 21.43], [-5.01, 2.89, 21.43], [-2.74, 1.58, 22.93], [-5.32, 3.02, 24.29], [-4.98, -0.06, 26.03], [-2.5, 1.43, 25.9], [-5.08, 2.67, 27.03], [-7.51, -1.45, 6.57], [-7.51, 4.34, 8.08], [-5.01, 5.78, 8.0], [-0.01, 2.89, 9.57], [-5.02, -2.89, 10.98], [0.0, 0.0, 12.5], [-0.0, 2.89, 12.5], [-5.01, -2.89, 14.01], [-0.0, 2.89, 15.46], [0.0, 0.0, 16.97], [-5.01, -2.89, 16.97], [-0.0, 2.89, 18.48], [-5.01, -2.89, 19.92], [0.0, 0.0, 21.43], [-0.0, 2.89, 21.43], [-4.75, -2.73, 23.09], [-0.1, 2.54, 24.3], [-0.11, 0.07, 26.76], [-5.12, -2.95, 26.23], [-0.08, 3.17, 27.03], [-2.5, -1.45, 6.57], [-2.5, 4.34, 8.08], [-7.52, 1.44, 8.0], [-2.51, 7.23, 9.57], [-0.01, 5.78, 10.98], [-2.51, 4.34, 12.5], [-2.51, 7.23, 12.5], [-0.0, 5.79, 14.01], [-2.51, 7.23, 15.46], [-2.51, 4.34, 16.97], [-0.0, 5.79, 16.97], [-2.51, 7.23, 18.48], [-0.0, 5.79, 19.92], [-2.51, 4.34, 21.43], [-2.51, 7.23, 21.43], [-0.02, 5.52, 22.95], [-1.86, -1.06, 24.2], [-2.6, 4.29, 26.2], [-0.03, 5.84, 25.9], [-2.56, 7.12, 26.91], [-5.89, 0.17, 39.51], [-4.1, 0.79, 37.13], [-5.89, 0.18, 34.59], [-4.12, 0.85, 32.09], [-5.87, 0.15, 29.7], [-0.52, 2.03, 39.51], [-6.25, -1.69, 37.13], [-0.52, 2.04, 34.59], [-6.17, -1.71, 32.06], [-0.5, 1.96, 29.81], [-4.82, 5.75, 39.51], [-3.03, 6.37, 37.13], [-4.82, 5.75, 34.59], [-3.08, 6.33, 32.04], [-4.9, 5.73, 29.03], [-2.67, -0.45, 39.51], [-0.88, 0.17, 37.13], [-2.67, -0.44, 34.59], [-0.91, 0.14, 32.14], [-2.72, -0.41, 29.76], [-6.97, 3.27, 39.51], [-5.18, 3.89, 37.13], [-6.96, 3.27, 34.59], [-5.17, 3.97, 32.05], [-7.0, 3.28, 29.75], [-3.75, 2.65, 39.51], [-1.95, 3.27, 37.13], [-3.74, 2.66, 34.59], [-1.92, 3.3, 32.11], [-3.68, 2.72, 29.74], [-1.6, 5.13, 39.51], [-7.32, 1.41, 37.13], [-1.59, 5.13, 34.59], [-7.34, 1.38, 32.06], [-1.63, 5.12, 29.65]], "relaxed_positions_A": [[-5.01, 2.89, 6.57], [-5.01, -0.0, 8.08], [-2.5, 1.44, 8.0], [-5.02, 2.89, 9.57], [-2.52, 1.44, 10.98], [-5.01, 0.0, 12.5], [-5.01, 2.89, 12.5], [-2.51, 1.45, 14.01], [-5.01, 2.89, 15.46], [-5.01, 0.0, 16.97], [-2.51, 1.45, 16.97], [-5.01, 2.89, 18.48], [-2.51, 1.45, 19.92], [-5.01, 0.0, 21.43], [-5.01, 2.89, 21.43], [-2.73, 1.56, 22.91], [-5.32, 2.95, 24.32], [-5.02, -0.09, 25.98], [-2.57, 1.4, 25.8], [-5.14, 2.6, 27.1], [-7.51, -1.45, 6.57], [-7.51, 4.34, 8.08], [-5.01, 5.78, 8.0], [-0.01, 2.89, 9.57], [-5.02, -2.89, 10.98], [0.0, 0.0, 12.5], [0.0, 2.89, 12.5], [-5.01, -2.89, 14.01], [0.0, 2.89, 15.46], [0.0, 0.0, 16.97], [-5.01, -2.89, 16.97], [0.0, 2.89, 18.48], [-5.01, -2.89, 19.92], [0.0, 0.0, 21.43], [0.0, 2.89, 21.43], [-4.79, -2.75, 23.14], [-0.16, 2.62, 24.33], [-0.16, 0.06, 26.77], [-5.14, -2.97, 26.36], [-0.12, 3.19, 27.15], [-2.5, -1.45, 6.57], [-2.5, 4.34, 8.08], [-7.52, 1.44, 8.0], [-2.51, 7.23, 9.57], [-0.01, 5.78, 10.98], [-2.51, 4.34, 12.5], [-2.51, 7.23, 12.5], [0.0, 5.79, 14.01], [-2.51, 7.23, 15.46], [-2.51, 4.34, 16.97], [0.0, 5.79, 16.97], [-2.51, 7.23, 18.48], [0.0, 5.79, 19.92], [-2.51, 4.34, 21.43], [-2.51, 7.23, 21.43], [-0.0, 5.55, 22.9], [-1.91, -1.1, 24.23], [-2.63, 4.26, 26.19], [-0.06, 5.79, 25.77], [-2.54, 7.09, 27.01], [-5.85, 0.19, 39.57], [-4.06, 0.8, 37.19], [-5.85, 0.19, 34.65], [-4.09, 0.9, 32.17], [-5.82, 0.14, 29.83], [-0.48, 2.05, 39.57], [-6.21, -1.67, 37.19], [-0.48, 2.05, 34.65], [-6.13, -1.71, 32.15], [-0.47, 1.93, 29.95], [-4.78, 5.76, 39.57], [-2.99, 6.38, 37.19], [-4.78, 5.77, 34.65], [-3.04, 6.37, 32.14], [-4.92, 5.71, 29.11], [-2.63, -0.43, 39.57], [-0.84, 0.18, 37.19], [-2.63, -0.43, 34.65], [-0.88, 0.12, 32.24], [-2.68, -0.37, 29.88], [-6.93, 3.29, 39.57], [-5.14, 3.9, 37.19], [-6.92, 3.29, 34.65], [-5.12, 3.99, 32.12], [-6.95, 3.31, 29.87], [-3.71, 2.67, 39.57], [-1.92, 3.28, 37.19], [-3.7, 2.67, 34.65], [-1.88, 3.32, 32.2], [-3.62, 2.77, 29.83], [-1.56, 5.14, 39.57], [-7.28, 1.42, 37.19], [-1.56, 5.15, 34.65], [-7.3, 1.4, 32.16], [-1.62, 5.16, 29.79]], "largest_force_eV_per_A": 0.049}, "notes_on_the_results": {"warnings": ["The Fermi level has reached r²SCAN's own conduction band, whose carriers hold it back, so the barriers are less sure. The edges are read just behind the relaxed atoms.", "A negative barrier's size isn't reliable, since the edges were corrected after the charge had settled, and the k-mesh misses the band's extremum. It means that there is little or no barrier, and that the other is about the gap."]}, "run_times": ["structure search with the learned potential PET-MAD and D3 (95 atoms): 166 s on 16 vCPUs (AMD EPYC).", "r²SCAN+rVV10 potentials and edges of a bulk crystal in our DFT code (8 atoms): 5 s on 16 vCPUs (AMD EPYC).", "HSE06 band edges of a bulk crystal in our DFT code (8 atoms): 8 s on 16 vCPUs (Intel Xeon).", "r²SCAN+rVV10 relaxation of a slab in our DFT code, 3 runs (35 to 95 atoms): 19 to 151 s each on 16 vCPUs (AMD EPYC).", "r²SCAN+rVV10 single point of a slab in our DFT code, 3 runs (35 to 95 atoms): 40 to 301 s each on 16 vCPUs (AMD EPYC)."]}